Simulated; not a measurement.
{"formula": "BaPbPdF6", "space_group": "Aea2", "property": "orbital make-up of the electronic states", "method": {"name": "r²SCAN, with Löwdin's projections of the states", "program": "our DFT code", "known_error": "In our tests on 61 crystals, our DFT code and VASP agreed within 0.05 eV on a centre and 1 point on a share nine times in ten, but another choice of orbitals often changes a share by 10 to 60% of itself, and typically moves a centre by 0.1 eV, or by 0.3 for an early metal's d and 0.7 for a metal's p."}, "notes": ["Our DFT code projects the states on free atoms' orbitals, made orthogonal by Löwdin's method, and our own script averages over energy, so counts and shares are approximate.", "A shell's centre is the mean energy of the middle 80% of its filled states, over all its element's atoms, and its marks are the means around their 10% and 90% points. Its count includes its share of the bonds, so a formally empty shell has one too.", "What a shell has below the lowest energy that is counted, as in the 2s bands of N, O and F, is left out, so its count can be short.", "Energies are from the valence-band top, and states are counted down to −12 eV, or −17 for Ba 5p and Pb 6s. A shell may have gaps between its marks, so its centre is a mean and needn't be a level. Weight in a distant band can pull a mark far out, and the centre too.", "The shares of the highest filled and the lowest empty state are means over any states that are degenerate with them. Those within 0.3 eV can differ, since a flatter band nearby can outweigh that state.", "The rest of the states lies in shells that aren't named, such as most elements' outer s, or in no orbital, as between the atoms. Most metals' empty p shells aren't projected on, so their neighbours' counts and shares take in part of that weight.", "The empty d shell of Ba is projected on for the shares, and not for the counts.", "The d shell of Ba is wide enough to take in part of the neighbours' states, so its weight in the filled states can be too high.", "These states are calculated without spin–orbit coupling, which would split Ba 5p and Pb 6p.", "The remaining notes are on the crystal's structure and ground state.", "In our tests on compounds of Rh, Ir, Pd, Pt or Au with oxygen or a halogen, the gap in r²SCAN was typically 30 to 50% narrower than HSE06's, which may itself be too wide.", "With spin–orbit coupling a gap in r²SCAN is usually too narrow, so it needn't be nearer the real one than the gap without."], "structure": {"cell": {"a": 6.046, "b": 6.058, "c": 16.924}, "sites": [["Ba", "4a", 0, 0, 0], ["Pb", "4a", 0, 0, 0.3227], ["Pd", "4a", 0, 0, 0.665], ["F", "8b", 0.1608, 0.1604, 0.5807], ["F", "8b", 0.1631, 0.1622, 0.748], ["F", "8b", 0.2517, 0.2592, 0.4067]], "relaxed_in": "r²SCAN", "starting_structure": "a guess, made by putting other elements into another crystal's structure, and relaxing or resizing it with learned potentials"}, "values": {"filled_shells": {"Ba 5p": {"electrons_per_atom": 5.9, "centre_eV": -10.73, "lower_mark_eV": -10.8, "upper_mark_eV": -9.0}, "Pb 6s": {"electrons_per_atom": 1.9, "centre_eV": -5.6, "lower_mark_eV": -7.5, "upper_mark_eV": -1.7}, "Pb 6p": {"electrons_per_atom": 0.6, "centre_eV": -4.41, "lower_mark_eV": -5.5, "upper_mark_eV": -2.6}, "Pd 4d": {"electrons_per_atom": 8.4, "centre_eV": -1.14, "lower_mark_eV": -5.3, "upper_mark_eV": -0.1}, "F 2p": {"electrons_per_atom": 5.7, "centre_eV": -3.87, "lower_mark_eV": -5.5, "upper_mark_eV": -2.4}}, "shares_within_0.3_eV_of_the_valence_band_top_percent": {"Pd 4d": 77, "F 2p": 16, "Pb 6s": 1, "the rest": 6}, "shares_within_0.3_eV_of_the_conduction_band_bottom_percent": {"Pd 4d": 62, "F 2p": 30, "Pb 6p": 2, "Ba 5d": 1, "the rest": 5}, "shares_of_the_highest_filled_state_percent": {"Pd 4d": 73, "F 2p": 18, "the rest": 8}, "shares_of_the_lowest_empty_state_percent": {"Pd 4d": 62, "F 2p": 29, "Pb 6p": 3, "the rest": 6}}, "ground_state": {"method": "r²SCAN", "program": "our DFT code", "energy_above_hull_meV_per_atom": 7, "magnetic_order": "none"}, "notes_on_the_results": {"notes": ["The highest energy at which Ba 5p holds most of the states is −10.47 eV, and the next band begins 2.80 eV above that."]}, "run_times": {"this_property": ["Our DFT code, r²SCAN single point with density of states, 2 runs (18 atoms, 100 k-points, 900-point k-mesh for the density of states): 67 to 75 s each on 16 vCPUs (Intel Xeon).", "Of these, the runs added for the analysis of the shells (methods run: r²SCAN) used 20 vCPU-minutes.", "Of these, the runs added for the analysis of the band edges (methods run: r²SCAN) used 18 vCPU-minutes.", "A calculation may also rest on runs that weren't added for it."]}}